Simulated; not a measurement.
{"formula": "Zn3V2O8", "space_group": "C2/c", "property": "Bader charges", "method": {"name": "r²SCAN, with Bader's analysis of the density", "program": "our DFT code", "known_error": "In our tests on over 100 crystals, our DFT code's and VASP's mean charges of an element differed by 0.01 e in the median, and by about 0.3 e at most, in perchlorates, where our DFT code's match a calculation with all the electrons."}, "notes": ["Sites are numbered by element in the order of the structure's list, and are given only where an element's atoms differ by 0.05 e or more.", "A Bader charge is not an oxidation state: in a salt it's usually smaller, and in an alloy it also counts how the atoms share the space.", "Our own script averages the atoms' charges, and gives any maximum of the density on a bond between two like atoms of a non-metal or metalloid to those atoms.", "The remaining notes are on the crystal's structure and ground state.", "In our tests on thirteen oxides of pentavalent V, the gap in r²SCAN was from 13% narrower than the measured one to 30% wider, and more often wider."], "caution": "The crystal's structure or ground state is in some doubt; see the notes after the results.", "structure": {"cell": {"a": 9.795, "b": 6.858, "c": 10.111, "beta": 110.41}, "sites": [["Zn", "4e", 0, 0.2158, 0.25], ["Zn", "8f", 0.1394, 0.4203, 0.9723], ["V", "8f", 0.1678, 0.1642, 0.6861], ["O", "8f", 0.0716, 0.0396, 0.1409], ["O", "8f", 0.0716, 0.3624, 0.5939], ["O", "8f", 0.2056, 0.1959, 0.8647], ["O", "8f", 0.1719, 0.3669, 0.3525]], "relaxed_in": "r²SCAN", "starting_structure": "a guess, made by putting other elements into another crystal's structure, and relaxing or resizing it with learned potentials"}, "values": {"mean_charges_e": {"Zn": 1.41, "V": 2.28, "O": -1.1}, "charges_of_unlike_sites_e": {"O1": -1.0, "O2": -1.12, "O3": -1.12, "O4": -1.15}, "mean_basin_volumes_Å3": {"Zn": 10.2, "V": 7.4, "O": 14.2}}, "ground_state": {"method": "r²SCAN", "program": "our DFT code", "energy_above_hull_meV_per_atom": 3, "magnetic_order": "none"}, "notes_on_the_results": {"notes": ["The remaining notes are on the crystal's structure and ground state.", "The crystal's relaxation moved far from the starting structure."]}, "run_times": {"this_property": ["Our DFT code, r²SCAN single point with Bader charges (26 atoms, 147 k-points): 16 s on 16 vCPUs (AMD EPYC)."]}}